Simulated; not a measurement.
{"material": "Pn-3m SiC₂N₄(111) on P6₃/m AcBr₃(10-10)", "family": "junctions of semiconductors and insulators", "design": {"substrate": "AcBr3", "film": "SiC2N4", "fit": 1}, "method": "One abrupt interface between two stoichiometric slabs in vacuum, at 0 K, with the film strained to the substrate. Indices are on the axes of each space group's standard setting. Each crystal was relaxed beforehand in r²SCAN+rVV10 in VASP. The learned potential PET-MAD ranked its faces and endings, and with D3 chose the arrangement, and but for magnetic metals and some other magnets set the film's thinning and inner displacements and each slab's far face, which DFT holds as they are. r²SCAN+rVV10 in our DFT code (PAW, 480 eV, dipole correction) relaxed up to 6 Å on each side of the interface, and the same atoms of each slab alone, for up to three pairs of endings. The values are those of the pair with the highest work of separation less the cost of its two cuts, which is the potential's less what the bare slabs gain in DFT. That pair's bare film is then compared, by its shape, with a table, made once beforehand, of the substrates that this library's calculations relaxed for the same cut of its face. Here the most like of them lies clearly above the lowest in a cell that tiles this one, of those with no more paired anions. So the film is also started from that lowest slab, strained to fit, and relaxed and run in the same way as the search's. It ends 0.31 J/m² lower, so the work of separation, the film's bare levels and the dipole are that film's. The field that carries the film's band edges to the interface in the joined cell is still fitted with the search's own film. Band edges are those of the unstrained bulk crystals in HSE06, plus any spin–orbit shift, lined up by the atoms' potentials in each slab's middle, and followed to the interface along any field there. The spin–orbit shifts of AcBr₃ are from r²SCAN in VASP.", "check_against_measurements": {"summary": "The valence offsets were compared with published measurements on 103 pairs, whatever face was measured, and the conduction offsets on 40, many of them derived from measured gaps. They were 0.91 and 0.93 eV off (root mean square). Half of the valence offsets were within 0.38 eV, but 19 missed by over 1 eV, and the worst by 3.9 eV. Sorted afterwards, those with a face that is said to be made neutral by a partly filled plane, or with a warning of a field, did no better than predicting no change, and those with a gap of over 6 eV were about 1.2 eV off. The work and the dipole are unchecked. About a fifth of the library was added after this comparison: most of its magnets, ordered alloys and semimetals, every crystal of over 24 atoms, and those with Pr, Nd or a noble gas.", "properties": {"valence offset": {"bar": "missed, with a mean error in a change of 0.92 eV, against a bar of 0.35 and 1.76 for predicting no change", "least_change_taken_as_resolved": "0.95 eV"}, "conduction offset": {"bar": "missed, with a mean error in a change of 0.70 eV, against a bar of 0.35 and 1.42 for predicting no change", "least_change_taken_as_resolved": "0.95 eV"}}}, "warnings": ["Nothing tests how far the two crystals would react in time, or whether this interface could be grown. Other faces, endings or oxygen contents can give very different values."], "caution": "Some of these results are doubtful; see the notes after them.", "substrate": {"formula": "AcBr3", "space_group": "P6_3/m", "lattice_lengths_A": [8.083, 8.083, 4.706], "face": "(10-10)", "cells_in_the_ending": 1, "outer_planes_before_relaxing": "Br, AcBr at 1.6 Å, Br at 2.1 Å", "on_the_relaxed_bare_face": "each element's outermost atom lies at a depth of 0.0 Å for Br and 1.8 Å for Ac", "hse06_gap_eV": 4.93, "r2scan_rvv10_gap_without_spin_orbit_coupling_eV": 4.54, "spin_orbit_coupling_included": true, "bare_ionisation_energy_eV": 7.75, "bare_electron_affinity_eV": 2.82}, "film": {"formula": "SiC2N4", "space_group": "Pn-3m", "lattice_lengths_A": [6.639, 6.639, 6.639], "face": "(111)", "cells_in_the_ending": 1, "outer_planes_before_relaxing": "SiN, N₃ at 0.8 Å, C₄ at 1.2 Å, N₃ at 1.6 Å", "on_the_relaxed_bare_face": "each element's outermost atom lies at a depth of 0.0 Å for N, 0.7 Å for C and 0.9 Å for Si", "note": "The lattice lengths are the unstrained crystal's, and the bare levels the strained film's.", "hse06_gap_eV": 5.56, "r2scan_rvv10_gap_without_spin_orbit_coupling_eV": 4.79, "spin_orbit_coupling_included": false, "bare_ionisation_energy_eV": null, "bare_electron_affinity_eV": null}, "fit": "1 cell of SiC₂N₄(111) on 2 of AcBr₃(10-10), with [1-10] along [1-213], in 76.1 Å² and 118 atoms; the film is strained by +0.2% and −0.6% in the plane and −0.6% along its normal", "values": {"valence_offset_eV": null, "conduction_offset_eV": null, "work_of_separation_J_per_m2": 0.44, "shortest_distance_across_A": 2.29, "interface_dipole_eV": null, "alignment": null}, "standard_errors": {}, "definitions": {"valence_offset_eV": "The film's valence edge less the substrate's.", "conduction_offset_eV": "The film's conduction edge less the substrate's.", "work_of_separation_J_per_m2": "The energy to part the interface into two relaxed slabs, with the film still strained.", "shortest_distance_across_A": "The shortest distance between an atom of the substrate and one of the film.", "interface_dipole_eV": "How far joining raises the film's levels against the substrate's, from where a common vacuum level puts them."}, "search": ["the learned potential PET-MAD, with D3's dispersion, relaxed 32 placings, and has a work of separation of 0.84 J/m² for this one, against its own bare slabs", "AcBr₃ ends, before relaxing and in one cell of its face, in Br, AcBr at 1.6 Å, Br at 2.1 Å", "SiC₂N₄ ends, before relaxing and in one cell of its face, in SiN, N₃ at 0.8 Å, C₄ at 1.2 Å, N₃ at 1.6 Å"], "other_endings": [], "bonding": "shortest distance across 2.29 Å (Si–Br, the film's atom first); contacts within 1.17 times their covalent radii and 0.7 Å of both atoms' shortest: Si–Br 1.3 per nm² at 2.29 Å, N–Ac 1.3 per nm² at 2.40 Å", "structure": {"cell_A": [[4.706, 8.083, 0.0], [-4.706, 8.083, 0.0], [0.0, 0.0, 50.4]], "symbols": "Br Br Ac Br Br Ac Br Br Br Br Ac Br Br Ac Br Br Br Br Ac Br Br Ac Br Br Br Br Ac Br Br Ac Br Br Br Br Ac Br Br Ac Br Br Br Br Ac Br Br Ac Br Br N Si N N N C C C C N N N Si N N Si N N N C C C C N N N Si N N Si N N N C C C C N N N Si N N Si N N N C C C C N N N Si N N Si N N N C C C C N N N Si N", "substrate_atoms": 48, "positions_from_the_learned_potential_A": [[-1.18, 13.21, 6.56], [-1.18, 9.98, 7.99], [1.18, 4.11, 8.4], [1.17, 7.28, 8.61], [-1.17, 12.96, 10.4], [3.52, 8.09, 10.59], [1.18, 2.16, 10.92], [1.18, 6.78, 12.31], [-1.18, 9.38, 13.51], [-1.18, 14.02, 14.98], [-3.53, 8.08, 15.24], [1.18, 3.19, 15.58], [-1.18, 8.93, 17.23], [-1.18, 12.12, 17.58], [1.18, 6.19, 17.83], [1.18, 2.74, 19.31], [-1.18, 13.42, 20.51], [-1.19, 9.99, 21.76], [1.19, 4.05, 22.28], [1.28, 7.23, 22.53], [-1.08, 13.07, 24.23], [3.65, 8.25, 24.72], [-3.3, 10.33, 24.87], [0.99, 6.59, 26.07], [-1.18, 5.13, 6.56], [3.53, 9.98, 7.99], [1.18, 12.19, 8.4], [-3.53, 7.28, 8.61], [-1.17, 4.88, 10.4], [-1.18, 8.09, 10.59], [1.18, 10.24, 10.92], [-3.53, 6.78, 12.31], [3.53, 9.38, 13.51], [-1.18, 5.93, 14.98], [1.18, 8.08, 15.24], [1.18, 11.27, 15.58], [3.53, 8.93, 17.23], [-1.18, 4.04, 17.58], [-3.53, 6.19, 17.83], [1.18, 10.83, 19.31], [-1.18, 5.34, 20.51], [3.55, 9.99, 21.98], [1.15, 12.09, 22.26], [-3.62, 7.26, 22.37], [-1.24, 4.74, 24.2], [-1.27, 7.99, 24.17], [0.97, 10.13, 24.87], [-3.19, 7.0, 26.28], [-0.22, 13.38, 43.84], [0.5, 7.21, 42.48], [-0.19, 5.73, 42.39], [-0.44, 8.54, 42.59], [2.12, 7.36, 42.68], [-0.03, 12.74, 42.84], [0.09, 4.53, 42.36], [-1.62, 8.89, 42.52], [3.03, 8.18, 42.79], [0.26, 3.36, 42.36], [-2.72, 9.31, 42.51], [3.95, 8.91, 42.95], [0.41, 1.68, 42.02], [0.2, 12.0, 41.83], [0.14, 1.34, 40.43], [0.19, 12.15, 40.19], [-0.05, 10.58, 39.54], [-1.05, 13.15, 39.57], [1.67, 12.75, 39.56], [0.19, 1.37, 39.22], [0.2, 9.45, 39.23], [2.55, 5.41, 39.22], [-2.15, 5.42, 39.24], [0.49, 8.34, 38.86], [1.43, 5.71, 38.85], [-1.31, 6.2, 38.86], [0.2, 6.75, 38.31], [0.2, 1.38, 38.02], [0.2, 6.75, 36.62], [0.2, 1.38, 36.33], [-0.09, 15.95, 35.79], [-1.05, 2.41, 35.79], [-2.98, 10.01, 35.78], [0.19, 6.76, 35.41], [0.2, 14.84, 35.42], [2.55, 10.8, 35.41], [-2.15, 10.81, 35.43], [0.49, 13.72, 35.05], [1.43, 11.1, 35.04], [-1.31, 11.59, 35.05], [0.2, 12.14, 34.49], [0.2, 6.76, 34.21], [0.2, 12.14, 32.81], [0.2, 6.77, 32.52], [-0.09, 5.18, 31.98], [-1.05, 7.8, 31.98], [1.72, 7.31, 31.97], [0.19, 12.15, 31.6], [0.2, 4.06, 31.61], [-2.16, 8.1, 31.6], [2.55, 8.12, 31.62], [0.47, 2.94, 31.27], [-3.24, 8.46, 31.22], [3.42, 8.89, 31.29], [0.2, 1.37, 30.68], [0.22, 12.19, 30.39], [0.16, 1.42, 28.99], [0.28, 11.43, 28.91], [0.19, 9.74, 29.02], [-1.07, 11.98, 28.0], [1.7, 11.84, 28.09], [-0.51, 1.13, 28.01], [0.08, 8.56, 28.96], [-2.01, 12.64, 28.38], [-1.96, 4.33, 28.1], [-0.09, 7.35, 28.97], [1.78, 5.24, 28.77], [-0.86, 4.83, 28.04], [0.35, 5.93, 28.23], [3.59, 8.97, 27.0]], "relaxed_positions_A": [[-1.18, 13.21, 6.56], [-1.18, 9.98, 7.99], [1.18, 4.11, 8.4], [1.17, 7.28, 8.61], [-1.17, 12.96, 10.4], [3.52, 8.09, 10.59], [1.18, 2.16, 10.92], [1.18, 6.78, 12.31], [-1.18, 9.38, 13.51], [-1.18, 14.02, 14.98], [-3.53, 8.08, 15.24], [1.18, 3.19, 15.58], [-1.18, 8.93, 17.23], [-1.18, 12.12, 17.58], [1.18, 6.19, 17.83], [1.18, 2.74, 19.31], [-1.18, 13.42, 20.51], [-1.19, 10.0, 21.86], [1.18, 4.07, 22.24], [1.25, 7.21, 22.64], [-1.1, 13.05, 24.26], [3.67, 8.2, 24.79], [-3.39, 10.35, 24.87], [0.98, 6.59, 26.16], [-1.18, 5.13, 6.56], [3.53, 9.98, 7.99], [1.18, 12.19, 8.4], [-3.53, 7.28, 8.61], [-1.17, 4.88, 10.4], [-1.18, 8.09, 10.59], [1.18, 10.24, 10.92], [-3.53, 6.78, 12.31], [3.53, 9.38, 13.51], [-1.18, 5.93, 14.98], [1.18, 8.08, 15.24], [1.18, 11.27, 15.58], [3.53, 8.93, 17.23], [-1.18, 4.04, 17.58], [-3.53, 6.19, 17.83], [1.18, 10.83, 19.31], [-1.18, 5.34, 20.51], [3.53, 10.0, 22.07], [1.16, 12.11, 22.25], [-3.59, 7.26, 22.47], [-1.25, 4.85, 24.18], [-1.27, 8.06, 24.29], [1.02, 10.14, 24.91], [-3.21, 7.04, 26.35], [-0.2, 13.37, 43.85], [0.52, 7.21, 42.49], [-0.17, 5.73, 42.4], [-0.42, 8.54, 42.6], [2.14, 7.35, 42.69], [-0.01, 12.74, 42.85], [0.11, 4.52, 42.37], [-1.6, 8.88, 42.53], [3.04, 8.17, 42.81], [0.28, 3.35, 42.37], [-2.71, 9.3, 42.52], [3.96, 8.91, 42.96], [0.43, 1.68, 42.04], [0.22, 12.0, 41.85], [0.16, 1.33, 40.44], [0.21, 12.15, 40.2], [-0.03, 10.58, 39.55], [-1.04, 13.15, 39.58], [1.69, 12.75, 39.58], [0.2, 1.37, 39.23], [0.22, 9.45, 39.24], [2.57, 5.4, 39.23], [-2.14, 5.42, 39.25], [0.51, 8.33, 38.87], [1.45, 5.71, 38.86], [-1.29, 6.2, 38.88], [0.22, 6.75, 38.32], [0.22, 1.37, 38.03], [0.21, 6.75, 36.63], [0.21, 1.38, 36.35], [-0.07, 15.95, 35.8], [-1.03, 2.4, 35.8], [-2.97, 10.0, 35.8], [0.2, 6.76, 35.42], [0.22, 14.84, 35.43], [2.57, 10.79, 35.42], [-2.14, 10.81, 35.44], [0.51, 13.72, 35.06], [1.45, 11.1, 35.05], [-1.29, 11.59, 35.07], [0.22, 12.13, 34.51], [0.22, 6.76, 34.22], [0.21, 12.14, 32.82], [0.21, 6.76, 32.53], [-0.07, 5.17, 31.99], [-1.03, 7.79, 31.99], [1.74, 7.31, 31.98], [0.2, 12.15, 31.61], [0.22, 4.06, 31.62], [-2.14, 8.1, 31.61], [2.57, 8.11, 31.63], [0.48, 2.93, 31.28], [-3.23, 8.46, 31.22], [3.44, 8.88, 31.32], [0.21, 1.37, 30.68], [0.24, 12.19, 30.4], [0.15, 1.42, 29.01], [0.31, 11.39, 28.93], [0.31, 9.72, 29.13], [-1.08, 11.84, 28.05], [1.7, 11.84, 28.09], [-0.55, 1.12, 28.05], [0.2, 8.53, 29.09], [-2.02, 12.52, 28.41], [-1.96, 4.35, 28.13], [0.07, 7.32, 29.11], [1.76, 5.12, 28.79], [-0.89, 4.9, 28.12], [0.4, 5.92, 28.27], [3.51, 8.93, 27.07]], "largest_force_eV_per_A": 0.029}, "notes_on_the_results": {"warnings": ["Alone, the slab of SiC₂N₄ has states deep in its gap, as a face that isn't fully reconstructed does. Its bare levels, the dipole and the work may therefore be far from a real surface's, and so may the line-up where the crystals hardly bond.", "The joined cell has rearranged, moving an atom of N in SiC₂N₄ by 2.0 Å, and another search could end elsewhere.", "Alone, the slab of SiC₂N₄ has rearranged, moving an atom of N by 2.8 Å. Its bare levels are that slab's, and the work is measured against it.", "The joined cell is the search's own, and wasn't started again from the lower bare film, so it may not be the lowest. A lower one would have a higher work, and could have another line-up and dipole.", "The comparison with measurements had each search's own bare slabs and joined cell, so it doesn't test a work that is found this way."], "why_null": "Values of bare_ionisation_energy_eV, bare_electron_affinity_eV, interface_dipole_eV, valence_offset_eV, conduction_offset_eV and alignment that aren't known to be sound are left out."}, "run_times": ["structure search with the learned potential PET-MAD and D3 (118 atoms): 632 s on 16 vCPUs (AMD EPYC).", "r²SCAN+rVV10 potentials and edges of a bulk crystal in our DFT code (8 atoms): 7 s on 16 vCPUs (Intel Xeon).", "HSE06 band edges of a bulk crystal in our DFT code (8 atoms): 58 s on 16 vCPUs (AMD EPYC).", "r²SCAN+rVV10 potentials and edges of a bulk crystal in our DFT code (14 atoms): 5 s on 16 vCPUs (AMD EPYC).", "HSE06 band edges of a bulk crystal in our DFT code (14 atoms): 7 s on 16 vCPUs (AMD EPYC).", "r²SCAN+rVV10 relaxation of a slab in our DFT code, 2 runs (48 to 118 atoms): 132 to 1,179 s each on 16 vCPUs (AMD EPYC).", "r²SCAN+rVV10 single point of a slab in our DFT code (118 atoms): 203 s on 60 vCPUs (AMD EPYC).", "r²SCAN+rVV10 single point of a slab in our DFT code (48 atoms): 128 s on 16 vCPUs (AMD EPYC).", "r²SCAN+rVV10 relaxation of a slab in our DFT code (70 atoms): 65 s on 16 vCPUs (Intel Xeon).", "r²SCAN+rVV10 single point of a slab in our DFT code (70 atoms): 45 s on 16 vCPUs (Intel Xeon).", "r²SCAN+rVV10 relaxation of the film that starts from the table's slab in our DFT code (70 atoms): 172 s on 16 vCPUs (Intel Xeon).", "r²SCAN+rVV10 single point of the film that starts from the table's slab in our DFT code (70 atoms): 50 s on 16 vCPUs (Intel Xeon).", "HSE06 band edges of AcBr₃, at listed points and over the zone, in our DFT code (8 atoms): 11 s on 16 vCPUs (AMD EPYC).", "HSE06 band edges of SiC₂N₄, at listed points and over the zone, in our DFT code (14 atoms): 13 s on 16 vCPUs (AMD EPYC)."]}